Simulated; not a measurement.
{"formula": "Y2MoSiO8", "space_group": "I-4", "property": "Raman spectrum", "method": {"name": "harmonic modes at Γ, from force constants, Born charges and Raman tensors by perturbation theory in r²SCAN, with Placzek's formula for a powder's areas at 532 nm and 300 K, off resonance", "program": "The DFT code, with our own scripts for the modes, their symmetries and their areas", "known_error": "In our tests on 40 insulators, half of 110 measured Raman lines were met within 1.4%, and nine in ten within 7%; the line of largest area was the one that is measured strongest in 8 of 10 crystals (whose spectra we took from memory), and no efficiency was set against a measured one."}, "notes": ["Strongest means of largest area. Widths aren't calculated, and a narrow line may stand taller.", "Only a few kinds of bond are examined in naming a mode's motion, so it may also stretch others.", "Stability away from Γ wasn't calculated.", "The remaining notes are on the crystal's structure and ground state.", "The gap in r²SCAN is typically 20 to 30% too narrow, by our tests."], "caution": "Some of these results are doubtful; see the notes after them.", "values": {"lines_allowed_by_symmetry": 24, "strongest_line_cm-1": 896, "strongest_line_percent_of_area": 58, "strongest_line_efficiency_1e-9_per_cm_per_sr": 960, "total_efficiency_1e-9_per_cm_per_sr": 1700, "lines": [{"frequency_cm-1": 92, "symmetry": "B", "area_percent_of_strongest": 6, "kinetic_energy_and_motion": "Mo 50%, Y 26%, O 22%"}, {"frequency_cm-1": 136, "symmetry": "E", "area_percent_of_strongest": 6, "kinetic_energy_and_motion": "O 44%, Y 36%, Mo 17%"}, {"frequency_cm-1": 180, "symmetry": "E", "area_percent_of_strongest": "<1", "kinetic_energy_and_motion": "Y 53%, O 44%"}, {"frequency_cm-1": 209, "symmetry": "E", "area_percent_of_strongest": 3, "kinetic_energy_and_motion": "Y 42%, O 33%, Mo 24%"}, {"frequency_cm-1": 216, "symmetry": "B", "area_percent_of_strongest": "<1", "kinetic_energy_and_motion": "Y 46%, O 44%"}, {"frequency_cm-1": 239, "symmetry": "B", "area_percent_of_strongest": "<1", "kinetic_energy_and_motion": "Y 81%"}, {"frequency_cm-1": 251, "symmetry": "A", "area_percent_of_strongest": 8, "kinetic_energy_and_motion": "O 100%"}, {"frequency_cm-1": 275, "symmetry": "E", "area_percent_of_strongest": "<1", "kinetic_energy_and_motion": "O 62%, Y 23%"}, {"frequency_cm-1": 309, "symmetry": "A", "area_percent_of_strongest": 4, "kinetic_energy_and_motion": "O 100%"}, {"frequency_cm-1": 338, "symmetry": "B", "area_percent_of_strongest": 3, "kinetic_energy_and_motion": "O 82%, Si 17%"}, {"frequency_cm-1": 342, "symmetry": "E", "area_percent_of_strongest": 2, "kinetic_energy_and_motion": "O 85%"}, {"frequency_cm-1": 366, "symmetry": "A", "area_percent_of_strongest": 5, "kinetic_energy_and_motion": "O 100%"}, {"frequency_cm-1": 397, "symmetry": "B", "area_percent_of_strongest": 8, "kinetic_energy_and_motion": "O 94%"}, {"frequency_cm-1": 429, "symmetry": "E", "area_percent_of_strongest": 2, "kinetic_energy_and_motion": "O 87%"}, {"frequency_cm-1": 494, "symmetry": "B", "area_percent_of_strongest": 3, "kinetic_energy_and_motion": "O 97%"}, {"frequency_cm-1": 498, "symmetry": "E", "area_percent_of_strongest": 1, "kinetic_energy_and_motion": "O 78%, Si 20%"}, {"frequency_cm-1": 523, "symmetry": "B", "area_percent_of_strongest": 2, "kinetic_energy_and_motion": "O 81%, Si 18%"}, {"frequency_cm-1": 525, "symmetry": "A", "area_percent_of_strongest": 6, "kinetic_energy_and_motion": "O 100%"}, {"frequency_cm-1": 778, "symmetry": "E", "area_percent_of_strongest": 5, "kinetic_energy_and_motion": "O 78%, Mo 19%; stretches Mo–O"}, {"frequency_cm-1": 779, "symmetry": "B", "area_percent_of_strongest": 2, "kinetic_energy_and_motion": "O 73%, Si 21%; stretches Si–O and Mo–O"}, {"frequency_cm-1": 794, "symmetry": "A", "area_percent_of_strongest": 1, "kinetic_energy_and_motion": "O 100%; stretches Si–O"}, {"frequency_cm-1": 823, "symmetry": "E", "area_percent_of_strongest": "<1", "kinetic_energy_and_motion": "O 59%, Si 40%; stretches Si–O"}, {"frequency_cm-1": 838, "symmetry": "B", "area_percent_of_strongest": 2, "kinetic_energy_and_motion": "O 69%, Si 19%; stretches Mo–O and Si–O"}, {"frequency_cm-1": 896, "symmetry": "A", "area_percent_of_strongest": 100, "kinetic_energy_and_motion": "O 100%; stretches Mo–O"}], "optical_modes_by_where_symmetry_allows_them": {"Raman": "6A", "Raman and infrared": "9B + 9E"}, "mean_electronic_permittivity": 4.3}, "structure": {"cell": {"a": 5.032, "c": 11.001}, "sites": [["Y", "2a", 0, 0, 0], ["Y", "2c", 0, 0.5, 0.25], ["Mo", "2b", 0, 0, 0.5], ["Si", "2d", 0, 0.5, 0.75], ["O", "8g", 0.1493, 0.2674, 0.4195], ["O", "8g", 0.1564, 0.7283, 0.8323]], "relaxed_in": "r²SCAN", "starting_structure": "a guess, made by putting other elements into another crystal's structure, and relaxing or resizing it with learned potentials"}, "ground_state": {"method": "r²SCAN", "program": "dft", "energy_above_hull_meV_per_atom": 0, "magnetic_order": "none"}, "notes_on_the_results": {"notes": ["In the vibration at 896 cm⁻¹, with the largest move of an atom taken as 0.1 Å, the first-order changes of length include +0.10 Å for Mo–O (1.78 Å long) and −0.07 to −0.01 Å for Y–O (2.30 to 2.43 Å long, and changing most at 2.33).", "For the three strongest lines, the sites with at least 15% of the kinetic energy are: O1 (99%) in the A line at 896 cm⁻¹; O2 (61%) and O1 (34%) in the B line at 397 cm⁻¹; O2 (80%) and O1 (20%) in the A line at 251 cm⁻¹. An element's sites are numbered in the structure's order.", "With a least direct gap of only 2.78 eV in r²SCAN, the Raman strengths are rough, and in our test a gap of 1.2 eV gave ZnO the wrong strongest line. They grow fast as a gap narrows, so any error in the gap shows in them, and a laser of 2.33 eV that is near the real gap, or above it, gives other strengths, by resonance.", "Polar modes are given at their transverse frequencies, with only the Raman area that is scattered within about 15 cm⁻¹ of those. Their longitudinal and oblique waves scatter at other frequencies, up to 943 cm⁻¹, and are left out of the lines, the total and the shares.", "The remaining notes are on the crystal's structure and ground state.", "In a separate calculation of its elastic constants at 0 K, a strain lowered the structure's energy, so it came out mechanically unstable. These values are for it undistorted."]}, "run_times": {"this_property": ["r²SCAN DFPT Γ-point phonons, permittivity and Born charges with their ground state (12 atoms, 128 k-points, further k-points of its own for the field's response): 22 s on 16 vCPUs (AMD EPYC).", "r²SCAN DFPT Raman tensors and χ⁽²⁾ with their ground state (12 atoms, 5×5×5 k-mesh, further k-points of its own for the field's response): 59 s on 16 vCPUs (Intel Xeon).", "Together these used 22 vCPU-minutes."]}}